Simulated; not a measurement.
{"material": "I-42d SiO₂(001) on P-43m Cu₃NbSe₄(100)", "family": "junctions of semiconductors and insulators", "design": {"substrate": "Cu3NbSe4", "film": "SiO2 I-42d", "fit": 1}, "method": "One abrupt interface between two stoichiometric slabs in vacuum, at 0 K, with the film strained to the substrate. Indices are on the axes of each space group's standard setting. Each crystal was relaxed beforehand in r²SCAN+rVV10 in VASP. The learned potential PET-MAD ranked its faces and endings, and with D3 chose the arrangement, and but for magnetic metals and some other magnets set the film's thinning and inner displacements and each slab's far face, which DFT holds as they are. r²SCAN+rVV10 in our DFT code (PAW, 480 eV, dipole correction) relaxed up to 6 Å on each side of the interface, and the same atoms of each slab alone, for up to three pairs of endings. The values are those of the pair with the highest work of separation less the cost of its two cuts, which is the potential's less what the bare slabs gain in DFT. Band edges are those of the unstrained bulk crystals in HSE06, plus any spin–orbit shift from r²SCAN in VASP, lined up by the atoms' potentials in each slab's middle, and followed to the interface along any field there.", "check_against_measurements": {"summary": "The valence offsets were compared with published measurements on 103 pairs, whatever face was measured, and the conduction offsets on 40, many of them derived from measured gaps. They were 0.91 and 0.93 eV off (root mean square). Half of the valence offsets were within 0.38 eV, but 19 missed by over 1 eV, and the worst by 3.9 eV. Sorted afterwards, those with a face that is said to be made neutral by a partly filled plane, or with a warning of a field, did no better than predicting no change, and those with a gap of over 6 eV were about 1.2 eV off. The work and the dipole are unchecked. About a fifth of the library was added after this comparison: most of its magnets, ordered alloys and semimetals, every crystal of over 24 atoms, and those with Pr, Nd or a noble gas.", "properties": {"valence offset": {"bar": "missed, with a mean error in a change of 0.92 eV, against a bar of 0.35 and 1.76 for predicting no change", "least_change_taken_as_resolved": "0.95 eV"}, "conduction offset": {"bar": "missed, with a mean error in a change of 0.70 eV, against a bar of 0.35 and 1.42 for predicting no change", "least_change_taken_as_resolved": "0.95 eV"}}}, "warnings": ["Nothing tests how far the two crystals would react in time, or whether this interface could be grown. Other faces, endings or oxygen contents can give very different values."], "caution": "Some of these results are doubtful; see the notes after them.", "substrate": {"formula": "Cu3NbSe4", "space_group": "P-43m", "lattice_lengths_A": [5.622, 5.622, 5.622], "face": "(100)", "cells_in_the_ending": 2, "outer_planes_before_relaxing": "Cu, Se₄ at 1.4 Å, Cu₄Nb₂ at 2.8 Å", "on_the_relaxed_bare_face": "each element's outermost atom lies at a depth of 0.0 Å for Cu, 1.0 Å for Se and 2.5 Å for Nb", "hse06_gap_eV": 2.15, "r2scan_rvv10_gap_without_spin_orbit_coupling_eV": 1.51, "spin_orbit_coupling_included": true, "bare_ionisation_energy_eV": 5.66, "bare_electron_affinity_eV": 3.51}, "film": {"formula": "SiO2", "space_group": "I-42d", "lattice_lengths_A": [4.886, 4.886, 7.298], "face": "(001)", "cells_in_the_ending": 1, "outer_planes_before_relaxing": "O, Si at 0.9 Å, O₂ at 1.8 Å, Si at 2.7 Å (the cut goes through a plane of O₂, and leaves it partly filled, with O)", "on_the_relaxed_bare_face": "each element's outermost atom lies at a depth of 0.0 Å for O and 1.4 Å for Si", "note": "The lattice lengths are the unstrained crystal's, and the bare levels the strained film's.", "hse06_gap_eV": 7.83, "r2scan_rvv10_gap_without_spin_orbit_coupling_eV": 6.53, "spin_orbit_coupling_included": false, "bare_ionisation_energy_eV": 10.82, "bare_electron_affinity_eV": 2.99}, "fit": "5 cells of SiO₂(001) on 4 of Cu₃NbSe₄(100), with [120] along [001], in 126.4 Å² and 278 atoms; the film is strained by +2.9% and +2.9% in the plane and −1.9% along its normal", "values": {"valence_offset_eV": -3.75, "conduction_offset_eV": 1.92, "work_of_separation_J_per_m2": 0.43, "shortest_distance_across_A": 1.9, "interface_dipole_eV": 1.41, "alignment": "straddling (type I), with the lower conduction edge in Cu₃NbSe₄ and the higher valence edge in Cu₃NbSe₄"}, "standard_errors": {}, "definitions": {"valence_offset_eV": "The film's valence edge less the substrate's.", "conduction_offset_eV": "The film's conduction edge less the substrate's.", "work_of_separation_J_per_m2": "The energy to part the interface into two relaxed slabs, with the film still strained.", "shortest_distance_across_A": "The shortest distance between an atom of the substrate and one of the film.", "interface_dipole_eV": "How far joining raises the film's levels against the substrate's, from where a common vacuum level puts them."}, "search": ["the learned potential PET-MAD, with D3's dispersion, relaxed 32 placings, and has a work of separation of 0.53 J/m² for this one", "Cu₃NbSe₄(100) is made neutral by a partly filled outer plane, and ends, before relaxing and in 2 cells of its face, in Cu, Se₄ at 1.4 Å, Cu₄Nb₂ at 2.8 Å", "SiO₂ ends, before relaxing and in one cell of its face, in O, Si at 0.9 Å, O₂ at 1.8 Å, Si at 2.7 Å (the cut goes through a plane of O₂, and leaves it partly filled, with O)"], "other_endings": [], "bonding": "shortest distance across 1.90 Å (O–Cu, the film's atom first); contacts within 1.17 times their covalent radii and 0.7 Å of both atoms' shortest: O–Cu 2.4 per nm² at 1.90–2.03 Å, Si–Se 1.6 per nm² at 2.29–2.37 Å, O–Nb 0.8 per nm² at 2.32 Å, Si–Cu 0.8 per nm² at 2.51 Å", "structure": {"cell_A": [[0.0, 11.245, 0.0], [-11.245, 0.0, 0.0], [0.0, 0.0, 53.76]], "symbols": "Cu Se Se Se Se Cu Cu Nb Cu Cu Nb Se Se Se Se Cu Cu Se Se Se Se Cu Cu Nb Cu Cu Nb Se Se Se Se Cu Cu Se Se Se Se Cu Cu Nb Cu Cu Nb Se Se Se Se Cu Cu Se Se Se Se Cu Cu Nb Cu Cu Nb Se Se Se Se Cu Cu Se Se Se Se Cu Cu Nb Cu Cu Nb Se Se Se Se Cu Cu Se Se Se Se Cu Cu Nb Cu Cu Nb Se Se Se Se Cu Cu Se Se Se Se Cu Cu Nb Cu Cu Nb Se Se Se Se Cu Cu Se Se Se Se Cu Cu Nb Cu Cu Nb Se Se Se Se Cu O Si O O Si O O Si O O Si O O Si O O Si O O Si O O Si O O Si O O Si O O Si O O Si O O Si O O Si O O Si O O Si O O Si O O Si O O Si O O Si O O Si O O Si O O Si O O Si O O Si O O Si O O Si O O Si O O Si O O Si O O Si O O Si O O Si O O Si O O Si O O Si O O Si O O Si O O Si O O Si O O Si O O Si O O Si O O Si O O Si O O Si O O Si O O Si O O Si O O Si O", "substrate_atoms": 128, "positions_from_the_learned_potential_A": [[-8.44, 2.81, 7.13], [-1.38, 9.87, 8.26], [-4.25, 7.0, 8.26], [-1.38, 4.24, 8.24], [-9.86, 7.0, 8.24], [-11.23, 8.38, 9.66], [-8.48, 5.63, 9.66], [-8.44, 2.81, 9.71], [-0.01, 2.86, 9.66], [-2.77, 5.61, 9.66], [-8.43, 8.43, 9.57], [-9.85, 4.22, 11.1], [-1.4, 7.01, 11.1], [-4.22, 4.21, 11.03], [-1.41, 1.41, 11.03], [-8.43, 2.81, 12.45], [-8.43, 8.43, 12.45], [-1.4, 9.85, 13.85], [-4.23, 7.02, 13.85], [-1.4, 4.23, 13.85], [-9.85, 7.02, 13.85], [0.0, 8.43, 15.27], [-8.43, 5.62, 15.27], [-8.43, 2.81, 15.27], [0.0, 2.81, 15.27], [-2.81, 5.62, 15.27], [-8.43, 8.43, 15.27], [-9.85, 4.23, 16.68], [-1.4, 7.02, 16.68], [-4.23, 4.23, 16.68], [-1.4, 1.4, 16.68], [-8.43, 2.81, 18.08], [-8.43, 8.43, 18.08], [-1.4, 9.85, 19.47], [-4.23, 7.02, 19.47], [-1.4, 4.23, 19.47], [-9.85, 7.02, 19.47], [0.0, 8.43, 20.89], [-8.43, 5.62, 20.89], [-8.43, 2.81, 20.89], [0.0, 2.81, 20.89], [-2.81, 5.62, 20.89], [-8.43, 8.43, 20.89], [-9.85, 4.23, 22.3], [-1.4, 7.02, 22.3], [-4.23, 4.23, 22.3], [-1.4, 1.4, 22.3], [-8.65, 2.54, 23.79], [-8.34, 8.58, 23.64], [-1.35, 9.9, 25.17], [-4.16, 7.17, 24.94], [-1.3, 4.16, 24.99], [-9.86, 6.96, 24.74], [-0.0, 8.2, 26.29], [-8.66, 5.37, 26.17], [-8.43, 2.54, 26.87], [-11.21, 2.86, 26.59], [-2.73, 5.67, 26.19], [-8.42, 8.22, 26.28], [-9.8, 4.25, 27.95], [-1.41, 6.91, 27.74], [-4.17, 4.47, 27.7], [-1.46, 1.52, 28.04], [-8.83, 6.76, 28.41], [-2.82, 8.44, 7.13], [-7.0, 4.24, 8.26], [-9.87, 1.38, 8.26], [-7.01, 9.86, 8.24], [-4.24, 1.38, 8.24], [-5.61, 2.76, 9.66], [-2.86, 0.01, 9.66], [-2.81, 8.43, 9.71], [-5.63, 8.48, 9.66], [-8.39, 11.23, 9.66], [-2.81, 2.81, 9.57], [-4.23, 9.85, 11.1], [-7.02, 1.39, 11.1], [-9.84, 9.83, 11.03], [-7.03, 7.03, 11.03], [-2.81, 8.43, 12.45], [-2.81, 2.81, 12.45], [-7.02, 4.23, 13.85], [-9.85, 1.4, 13.85], [-7.02, 9.85, 13.85], [-4.23, 1.4, 13.85], [-5.62, 2.81, 15.27], [-2.81, 0.0, 15.27], [-2.81, 8.43, 15.27], [-5.62, 8.43, 15.27], [-8.43, 0.0, 15.27], [-2.81, 2.81, 15.27], [-4.23, 9.85, 16.68], [-7.02, 1.4, 16.68], [-9.85, 9.85, 16.68], [-7.02, 7.02, 16.68], [-2.81, 8.43, 18.08], [-2.81, 2.81, 18.08], [-7.02, 4.23, 19.47], [-9.85, 1.4, 19.47], [-7.02, 9.85, 19.47], [-4.23, 1.4, 19.47], [-5.62, 2.81, 20.89], [-2.81, 0.0, 20.89], [-2.81, 8.43, 20.89], [-5.62, 8.43, 20.89], [-8.43, 0.0, 20.89], [-2.81, 2.81, 20.89], [-4.23, 9.85, 22.3], [-7.02, 1.4, 22.3], [-9.85, 9.85, 22.3], [-7.02, 7.02, 22.3], [-2.69, 8.57, 23.68], [-2.8, 2.79, 23.67], [-7.2, 3.88, 25.08], [-9.92, 1.25, 25.36], [-7.22, 10.11, 25.25], [-4.17, 1.39, 25.1], [-5.54, 2.96, 26.4], [-2.75, 0.05, 26.6], [-2.78, 8.43, 26.51], [-5.6, 8.65, 26.28], [-8.84, 10.9, 27.02], [-2.78, 2.88, 26.46], [-4.28, 9.85, 27.97], [-6.34, 1.65, 28.15], [-9.87, 8.96, 28.1], [-6.74, 6.7, 27.06], [-2.95, 2.99, 29.12], [-4.01, 6.38, 46.63], [-2.72, 6.54, 45.87], [-1.68, 5.37, 45.54], [-6.72, 5.62, 45.1], [-7.5, 6.88, 44.44], [-4.21, 3.46, 43.86], [-3.93, 8.51, 43.27], [-5.4, 8.22, 42.67], [-5.41, 6.9, 41.75], [-3.54, 5.04, 41.83], [-4.45, 5.95, 40.86], [-3.54, 6.93, 39.97], [-5.36, 4.96, 39.97], [-2.2, 7.07, 39.08], [-2.07, 5.73, 38.18], [-6.84, 6.16, 38.18], [-7.83, 7.07, 37.29], [-4.67, 3.56, 36.39], [-4.24, 8.33, 36.39], [-5.58, 8.19, 35.5], [-5.41, 6.87, 34.59], [-3.39, 5.12, 34.73], [-4.48, 5.83, 33.78], [-3.61, 6.64, 32.67], [-5.37, 4.61, 33.18], [-2.43, 7.19, 31.74], [-1.87, 5.97, 30.78], [-6.44, 6.42, 31.86], [-7.08, 7.16, 30.57], [-5.79, 8.07, 30.04], [-10.76, 8.63, 46.63], [-9.46, 8.79, 45.87], [-8.42, 7.62, 45.54], [-2.23, 7.87, 45.1], [-3.0, 9.13, 44.44], [-10.95, 5.71, 43.86], [-10.68, 10.76, 43.27], [-0.9, 10.47, 42.67], [-0.91, 9.15, 41.75], [-10.29, 7.29, 41.83], [-11.2, 8.19, 40.86], [-10.29, 9.18, 39.97], [-0.87, 7.21, 39.97], [-8.95, 9.32, 39.08], [-8.82, 7.98, 38.18], [-2.34, 8.41, 38.18], [-3.33, 9.32, 37.29], [-0.17, 5.81, 36.39], [-10.99, 10.58, 36.39], [-1.08, 10.44, 35.5], [-0.82, 9.16, 34.55], [-10.37, 7.14, 34.41], [-11.22, 8.23, 33.55], [-10.19, 9.07, 32.61], [-1.13, 7.64, 32.54], [-8.84, 9.39, 31.77], [-8.34, 8.14, 30.91], [-3.1, 8.25, 30.69], [-4.46, 8.96, 30.18], [-9.17, 0.96, 28.5], [-1.76, 1.88, 46.63], [-0.47, 2.04, 45.87], [-10.67, 0.87, 45.54], [-4.47, 1.12, 45.1], [-5.25, 2.38, 44.44], [-1.96, 10.21, 43.86], [-1.68, 4.02, 43.27], [-3.15, 3.73, 42.67], [-3.16, 2.4, 41.75], [-1.29, 0.54, 41.83], [-2.21, 1.45, 40.86], [-1.29, 2.44, 39.97], [-3.12, 0.46, 39.97], [-11.2, 2.57, 39.08], [-11.06, 1.23, 38.18], [-4.59, 1.66, 38.18], [-5.58, 2.57, 37.29], [-2.42, 10.31, 36.39], [-1.99, 3.83, 36.39], [-3.33, 3.7, 35.5], [-3.11, 2.47, 34.45], [-1.36, 0.48, 34.56], [-2.24, 1.41, 33.58], [-1.16, 2.08, 32.59], [-3.25, 0.59, 32.62], [-11.07, 2.49, 31.83], [-10.57, 1.5, 30.67], [-5.15, 1.54, 30.9], [-6.47, 2.3, 30.35], [-3.02, 3.51, 30.95], [-8.51, 4.13, 46.63], [-7.21, 4.29, 45.87], [-6.18, 3.12, 45.54], [-11.22, 3.37, 45.1], [-0.76, 4.63, 44.44], [-8.71, 1.21, 43.86], [-8.43, 6.26, 43.27], [-9.9, 5.98, 42.67], [-9.91, 4.65, 41.75], [-8.04, 2.79, 41.83], [-8.95, 3.7, 40.86], [-8.04, 4.68, 39.97], [-9.86, 2.71, 39.97], [-6.7, 4.82, 39.08], [-6.57, 3.48, 38.18], [-0.09, 3.91, 38.18], [-1.08, 4.82, 37.29], [-9.16, 1.31, 36.39], [-8.74, 6.08, 36.39], [-10.08, 5.95, 35.5], [-9.88, 4.58, 34.65], [-7.92, 2.75, 34.58], [-8.93, 3.68, 33.73], [-8.03, 4.57, 32.74], [-9.89, 2.71, 32.88], [-6.58, 4.82, 32.11], [-6.35, 3.83, 30.84], [-0.26, 3.93, 31.1], [-1.76, 4.41, 30.91], [-7.65, 6.0, 29.67], [-6.26, 10.88, 46.63], [-4.96, 11.04, 45.87], [-3.93, 9.87, 45.54], [-8.97, 10.12, 45.1], [-9.75, 0.13, 44.44], [-6.46, 7.96, 43.86], [-6.18, 1.77, 43.27], [-7.65, 1.48, 42.67], [-7.66, 0.15, 41.75], [-5.79, 9.54, 41.83], [-6.7, 10.44, 40.86], [-5.79, 0.19, 39.97], [-7.61, 9.45, 39.97], [-4.45, 0.32, 39.08], [-4.32, 10.23, 38.18], [-9.09, 10.66, 38.18], [-10.08, 0.32, 37.29], [-6.92, 8.06, 36.39], [-6.49, 1.58, 36.39], [-7.83, 1.45, 35.5], [-7.77, 0.05, 34.72], [-5.73, 9.52, 34.6], [-6.74, 10.49, 33.8], [-5.82, 0.35, 33.07], [-7.6, 9.64, 32.77], [-4.69, 0.38, 31.93], [-4.7, 10.24, 31.11], [-9.08, 10.62, 30.76], [-9.18, 0.87, 30.11], [-7.91, 1.7, 30.78]], "relaxed_positions_A": [[-8.44, 2.81, 7.13], [-1.38, 9.87, 8.26], [-4.25, 7.0, 8.26], [-1.38, 4.24, 8.24], [-9.86, 7.0, 8.24], [-11.23, 8.38, 9.66], [-8.48, 5.63, 9.66], [-8.44, 2.81, 9.71], [-0.01, 2.86, 9.66], [-2.77, 5.61, 9.66], [-8.43, 8.43, 9.57], [-9.85, 4.22, 11.1], [-1.4, 7.01, 11.1], [-4.22, 4.21, 11.03], [-1.41, 1.41, 11.03], [-8.43, 2.81, 12.45], [-8.43, 8.43, 12.45], [-1.4, 9.85, 13.85], [-4.23, 7.02, 13.85], [-1.4, 4.23, 13.85], [-9.85, 7.02, 13.85], [0.0, 8.43, 15.27], [-8.43, 5.62, 15.27], [-8.43, 2.81, 15.27], [0.0, 2.81, 15.27], [-2.81, 5.62, 15.27], [-8.43, 8.43, 15.27], [-9.85, 4.23, 16.68], [-1.4, 7.02, 16.68], [-4.23, 4.23, 16.68], [-1.4, 1.4, 16.68], [-8.43, 2.81, 18.08], [-8.43, 8.43, 18.08], [-1.4, 9.85, 19.47], [-4.23, 7.02, 19.47], [-1.4, 4.23, 19.47], [-9.85, 7.02, 19.47], [0.0, 8.43, 20.89], [-8.43, 5.62, 20.89], [-8.43, 2.81, 20.89], [0.0, 2.81, 20.89], [-2.81, 5.62, 20.89], [-8.43, 8.43, 20.89], [-9.85, 4.23, 22.3], [-1.4, 7.02, 22.3], [-4.23, 4.23, 22.3], [-1.4, 1.4, 22.3], [-8.66, 2.53, 23.78], [-8.36, 8.56, 23.65], [-1.33, 9.9, 25.2], [-4.15, 7.16, 24.93], [-1.32, 4.19, 24.99], [-9.87, 6.95, 24.76], [0.01, 8.19, 26.33], [-8.66, 5.34, 26.19], [-8.46, 2.5, 26.9], [-11.21, 2.9, 26.54], [-2.76, 5.67, 26.22], [-8.41, 8.2, 26.3], [-9.82, 4.22, 27.99], [-1.42, 6.91, 27.75], [-4.19, 4.45, 27.72], [-1.45, 1.55, 28.05], [-8.87, 6.59, 28.38], [-2.82, 8.44, 7.13], [-7.0, 4.24, 8.26], [-9.87, 1.38, 8.26], [-7.01, 9.86, 8.24], [-4.24, 1.38, 8.24], [-5.61, 2.76, 9.66], [-2.86, 0.01, 9.66], [-2.81, 8.43, 9.71], [-5.63, 8.48, 9.66], [-8.39, 11.23, 9.66], [-2.81, 2.81, 9.57], [-4.23, 9.85, 11.1], [-7.02, 1.39, 11.1], [-9.84, 9.83, 11.03], [-7.03, 7.03, 11.03], [-2.81, 8.43, 12.45], [-2.81, 2.81, 12.45], [-7.02, 4.23, 13.85], [-9.85, 1.4, 13.85], [-7.02, 9.85, 13.85], [-4.23, 1.4, 13.85], [-5.62, 2.81, 15.27], [-2.81, 0.0, 15.27], [-2.81, 8.43, 15.27], [-5.62, 8.43, 15.27], [-8.43, 0.0, 15.27], [-2.81, 2.81, 15.27], [-4.23, 9.85, 16.68], [-7.02, 1.4, 16.68], [-9.85, 9.85, 16.68], [-7.02, 7.02, 16.68], [-2.81, 8.43, 18.08], [-2.81, 2.81, 18.08], [-7.02, 4.23, 19.47], [-9.85, 1.4, 19.47], [-7.02, 9.85, 19.47], [-4.23, 1.4, 19.47], [-5.62, 2.81, 20.89], [-2.81, 0.0, 20.89], [-2.81, 8.43, 20.89], [-5.62, 8.43, 20.89], [-8.43, 0.0, 20.89], [-2.81, 2.81, 20.89], [-4.23, 9.85, 22.3], [-7.02, 1.4, 22.3], [-9.85, 9.85, 22.3], [-7.02, 7.02, 22.3], [-2.68, 8.57, 23.69], [-2.81, 2.79, 23.68], [-7.21, 3.84, 25.12], [-9.96, 1.24, 25.36], [-7.2, 10.09, 25.25], [-4.16, 1.38, 25.11], [-5.53, 2.91, 26.44], [-2.73, 0.06, 26.63], [-2.78, 8.43, 26.52], [-5.59, 8.6, 26.24], [-8.83, 10.84, 27.07], [-2.78, 2.88, 26.46], [-4.29, 9.83, 27.98], [-6.35, 1.59, 28.18], [-9.83, 8.92, 28.15], [-6.74, 6.68, 27.09], [-2.95, 3.0, 29.15], [-4.02, 6.38, 46.64], [-2.73, 6.54, 45.87], [-1.69, 5.37, 45.54], [-6.74, 5.62, 45.1], [-7.52, 6.88, 44.44], [-4.22, 3.46, 43.86], [-3.94, 8.51, 43.27], [-5.41, 8.22, 42.67], [-5.42, 6.9, 41.75], [-3.56, 5.04, 41.83], [-4.47, 5.95, 40.87], [-3.56, 6.93, 39.97], [-5.38, 4.96, 39.97], [-2.22, 7.07, 39.08], [-2.08, 5.73, 38.18], [-6.85, 6.16, 38.18], [-7.84, 7.07, 37.29], [-4.68, 3.56, 36.39], [-4.25, 8.33, 36.39], [-5.59, 8.19, 35.5], [-5.42, 6.86, 34.61], [-3.41, 5.12, 34.73], [-4.48, 5.84, 33.78], [-3.6, 6.69, 32.72], [-5.36, 4.63, 33.16], [-2.45, 7.21, 31.74], [-1.94, 5.98, 30.78], [-6.43, 6.45, 31.87], [-7.11, 7.18, 30.59], [-5.83, 8.1, 30.06], [-10.77, 8.63, 46.64], [-9.48, 8.79, 45.87], [-8.44, 7.62, 45.54], [-2.24, 7.87, 45.1], [-3.02, 9.13, 44.44], [-10.97, 5.71, 43.86], [-10.69, 10.76, 43.27], [-0.92, 10.47, 42.67], [-0.93, 9.15, 41.75], [-10.31, 7.29, 41.83], [-11.22, 8.19, 40.87], [-10.3, 9.18, 39.97], [-0.88, 7.21, 39.97], [-8.97, 9.32, 39.08], [-8.83, 7.98, 38.18], [-2.36, 8.41, 38.18], [-3.34, 9.32, 37.29], [-0.18, 5.81, 36.39], [-11.0, 10.58, 36.39], [-1.1, 10.44, 35.5], [-0.85, 9.15, 34.57], [-10.39, 7.14, 34.42], [-11.23, 8.24, 33.55], [-10.17, 9.11, 32.67], [-1.12, 7.66, 32.52], [-8.86, 9.43, 31.77], [-8.36, 8.15, 30.96], [-3.13, 8.27, 30.72], [-4.5, 8.98, 30.19], [-9.18, 0.99, 28.5], [-1.78, 1.88, 46.64], [-0.48, 2.04, 45.87], [-10.69, 0.87, 45.54], [-4.49, 1.12, 45.1], [-5.27, 2.38, 44.44], [-1.97, 10.21, 43.86], [-1.69, 4.02, 43.27], [-3.16, 3.73, 42.67], [-3.17, 2.4, 41.75], [-1.31, 0.54, 41.83], [-2.22, 1.45, 40.87], [-1.31, 2.44, 39.97], [-3.13, 0.46, 39.97], [-11.22, 2.57, 39.08], [-11.08, 1.23, 38.18], [-4.61, 1.66, 38.18], [-5.59, 2.57, 37.29], [-2.43, 10.31, 36.39], [-2.01, 3.83, 36.39], [-3.34, 3.7, 35.5], [-3.12, 2.47, 34.46], [-1.37, 0.48, 34.56], [-2.24, 1.42, 33.59], [-1.14, 2.11, 32.64], [-3.22, 0.6, 32.6], [-11.07, 2.54, 31.83], [-10.58, 1.55, 30.67], [-5.16, 1.57, 30.94], [-6.49, 2.3, 30.35], [-3.03, 3.49, 31.0], [-8.52, 4.13, 46.64], [-7.23, 4.29, 45.87], [-6.19, 3.12, 45.54], [-11.24, 3.37, 45.1], [-0.77, 4.63, 44.44], [-8.72, 1.21, 43.86], [-8.44, 6.26, 43.27], [-9.91, 5.98, 42.67], [-9.92, 4.65, 41.75], [-8.06, 2.79, 41.83], [-8.97, 3.7, 40.87], [-8.05, 4.68, 39.97], [-9.88, 2.71, 39.97], [-6.72, 4.82, 39.08], [-6.58, 3.48, 38.18], [-0.11, 3.91, 38.18], [-1.1, 4.82, 37.29], [-9.18, 1.31, 36.39], [-8.75, 6.08, 36.39], [-10.09, 5.95, 35.5], [-9.89, 4.58, 34.67], [-7.94, 2.75, 34.57], [-8.93, 3.7, 33.73], [-8.02, 4.62, 32.79], [-9.87, 2.75, 32.85], [-6.58, 4.85, 32.1], [-6.38, 3.83, 30.86], [-0.28, 3.98, 31.14], [-1.79, 4.42, 30.87], [-7.7, 5.99, 29.75], [-6.27, 10.88, 46.64], [-4.98, 11.04, 45.87], [-3.94, 9.87, 45.54], [-8.99, 10.12, 45.1], [-9.77, 0.13, 44.44], [-6.47, 7.96, 43.86], [-6.19, 1.77, 43.27], [-7.66, 1.48, 42.67], [-7.67, 0.15, 41.75], [-5.81, 9.54, 41.83], [-6.72, 10.44, 40.87], [-5.81, 0.19, 39.97], [-7.63, 9.45, 39.97], [-4.47, 0.32, 39.08], [-4.33, 10.23, 38.18], [-9.1, 10.66, 38.18], [-10.09, 0.32, 37.29], [-6.93, 8.06, 36.39], [-6.5, 1.58, 36.39], [-7.84, 1.45, 35.5], [-7.77, 0.04, 34.74], [-5.76, 9.5, 34.58], [-6.72, 10.52, 33.79], [-5.77, 0.39, 33.14], [-7.59, 9.76, 32.7], [-4.69, 0.41, 31.95], [-4.73, 10.26, 31.13], [-9.17, 10.63, 30.74], [-9.2, 0.89, 30.11], [-7.92, 1.67, 30.8]], "largest_force_eV_per_A": 0.041}, "notes_on_the_results": {"known_limit": "No atom of Cu₃NbSe₄ moved so far in the joined cell, so that slab may have rearranged differently there, or not at all. Our DFT code often warns that a k-mesh, which is shifted off Γ, lacks the crystal's symmetry. For 107 bulk crystals with that warning, the HSE06 gaps were within 0.1 eV of VASP's. Its effect on the slabs is untested.", "warnings": ["Cu₃NbSe₄'s bare levels, and so the dipole, are those of its partly filled plane, and may be far from a real surface's. So may the line-up, where the crystals hardly bond.", "Alone, the slab of SiO₂ has states deep in its gap, as a face that isn't fully reconstructed does. Its bare levels, the dipole and the work may therefore be far from a real surface's, and so may the line-up where the crystals hardly bond.", "The joined cell has rearranged, moving an atom of Cu in Cu₃NbSe₄ by 2.1 Å and an atom of O in SiO₂ by 2.6 Å, and another search could end elsewhere.", "Alone, the slab of Cu₃NbSe₄ has rearranged, moving an atom of Cu by 4.0 Å, much as in the joined cell. Its bare levels are that slab's, and the work is measured against it.", "Alone, the slab of SiO₂ has rearranged, moving an atom of O by 2.5 Å, much as in the joined cell. Its bare levels are that slab's, and the work is measured against it."]}, "run_times": ["structure search with the learned potential PET-MAD and D3 (278 atoms): 1,491 s on 16 vCPUs (AMD EPYC).", "r²SCAN+rVV10 potentials and edges of a bulk crystal in our DFT code, 2 runs (6 to 8 atoms): 6 s each on 16 vCPUs (AMD EPYC).", "HSE06 band edges of a bulk crystal in our DFT code, 2 runs (6 to 8 atoms): 8 to 23 s each on 16 vCPUs (AMD EPYC).", "r²SCAN+rVV10 relaxation of a slab in our DFT code, 3 runs (128 to 278 atoms): 194 to 1,768 s each on 16 vCPUs (AMD EPYC, Intel Xeon).", "r²SCAN+rVV10 single point of a slab in our DFT code, 3 runs (128 to 278 atoms): 63 to 416 s each on 16 vCPUs (AMD EPYC, Intel Xeon)."]}